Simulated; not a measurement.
{"material": "Fm-3m PbSe(110) on Cmcm Ta₃N₅(001)", "family": "junctions of semiconductors and insulators", "design": {"substrate": "Ta3N5", "film": "PbSe", "fit": 1}, "method": "One abrupt interface between two stoichiometric slabs in vacuum, at 0 K, with the film strained to the substrate. Indices are on the axes of each space group's standard setting. Each crystal was relaxed beforehand in r²SCAN+rVV10 in VASP. The learned potential PET-MAD ranked its faces and endings, and with D3 chose the arrangement, and but for magnetic metals and some other magnets set the film's thinning and inner displacements and each slab's far face, which DFT holds as they are. r²SCAN+rVV10 in our DFT code (PAW, 480 eV, dipole correction) relaxed up to 6 Å on each side of the interface, and the same atoms of each slab alone, for up to three pairs of endings. The values are those of the pair with the highest work of separation less the cost of its two cuts, which is the potential's. Band edges are those of the unstrained bulk crystals in HSE06, plus any spin–orbit shift, lined up by the atoms' potentials in each slab's middle, and followed to the interface along any field there. The spin–orbit shifts of PbSe are HSE06's own, on that build. They're how far the whole zone's edges move, against the mean potential, when the coupling is turned on. The spin–orbit shifts of Ta₃N₅ are from r²SCAN in VASP.", "check_against_measurements": {"summary": "The valence offsets were compared with published measurements on 103 pairs, whatever face was measured, and the conduction offsets on 40, many of them derived from measured gaps. They were 0.91 and 0.93 eV off (root mean square). Half of the valence offsets were within 0.38 eV, but 19 missed by over 1 eV, and the worst by 3.9 eV. Sorted afterwards, those with a face that is said to be made neutral by a partly filled plane, or with a warning of a field, did no better than predicting no change, and those with a gap of over 6 eV were about 1.2 eV off. The work and the dipole are unchecked. About a fifth of the library was added after this comparison: most of its magnets, ordered alloys and semimetals, every crystal of over 24 atoms, and those with Pr, Nd or a noble gas.", "properties": {"valence offset": {"bar": "missed, with a mean error in a change of 0.92 eV, against a bar of 0.35 and 1.76 for predicting no change", "least_change_taken_as_resolved": "0.95 eV"}, "conduction offset": {"bar": "missed, with a mean error in a change of 0.70 eV, against a bar of 0.35 and 1.42 for predicting no change", "least_change_taken_as_resolved": "0.95 eV"}}}, "known_limit": "Our DFT code often warns that a k-mesh, which is shifted off Γ, lacks the crystal's symmetry. For 107 bulk crystals with that warning, the HSE06 gaps were within 0.1 eV of VASP's. Its effect on the slabs is untested.", "warnings": ["Nothing tests how far the two crystals would react in time, or whether this interface could be grown. Other faces, endings or oxygen contents can give very different values."], "caution": "Some of these results are doubtful; see the notes after them.", "substrate": {"formula": "Ta3N5", "space_group": "Cmcm", "lattice_lengths_A": [3.874, 10.24, 10.272], "face": "(001)", "cells_in_the_ending": 1, "outer_planes_before_relaxing": "TaN, N at 0.6 Å, TaN at 2.0 Å", "on_the_relaxed_bare_face": "each element's outermost atom lies at a depth of 0.0 Å for N and 0.2 Å for Ta", "hse06_gap_eV": 2.23, "r2scan_rvv10_gap_without_spin_orbit_coupling_eV": 1.58, "spin_orbit_coupling_included": true, "bare_ionisation_energy_eV": 5.38, "bare_electron_affinity_eV": 3.15}, "film": {"formula": "PbSe", "space_group": "Fm-3m", "lattice_lengths_A": [6.145, 6.145, 6.145], "face": "(110)", "cells_in_the_ending": 1, "outer_planes_before_relaxing": "PbSe, PbSe at 2.2 Å", "on_the_relaxed_bare_face": "each element's outermost atom lies at a depth of 0.0 Å for Se and 0.0 Å for Pb", "note": "The lattice lengths are the unstrained crystal's, and the bare levels the strained film's.", "hse06_gap_eV": 0.15, "r2scan_rvv10_gap_without_spin_orbit_coupling_eV": 0.57, "spin_orbit_coupling_included": true, "bare_ionisation_energy_eV": 4.62, "bare_electron_affinity_eV": 4.47}, "fit": "3 cells of PbSe(110) on 4 of Ta₃N₅(001), with [1-1-2] along [100], in 79.3 Å² and 226 atoms; the film is strained by +2.9% and −3.8% in the plane and +1.0% along its normal", "values": {"valence_offset_eV": 0.86, "conduction_offset_eV": -1.22, "work_of_separation_J_per_m2": 1.01, "shortest_distance_across_A": 2.39, "interface_dipole_eV": 0.1, "alignment": "straddling (type I), with the lower conduction edge in PbSe and the higher valence edge in PbSe"}, "standard_errors": {}, "definitions": {"valence_offset_eV": "The film's valence edge less the substrate's.", "conduction_offset_eV": "The film's conduction edge less the substrate's.", "work_of_separation_J_per_m2": "The energy to part the interface into two relaxed slabs, with the film still strained.", "shortest_distance_across_A": "The shortest distance between an atom of the substrate and one of the film.", "interface_dipole_eV": "How far joining raises the film's levels against the substrate's, from where a common vacuum level puts them."}, "search": ["the learned potential PET-MAD, with D3's dispersion, relaxed 32 placings, and has a work of separation of 1.02 J/m² for this one", "Ta₃N₅ ends, before relaxing and in one cell of its face, in TaN, N at 0.6 Å, TaN at 2.0 Å", "PbSe ends, before relaxing and in one cell of its face, in PbSe, PbSe at 2.2 Å"], "other_endings": [], "bonding": "shortest distance across 2.39 Å (Pb–N, the film's atom first); contacts within 1.17 times their covalent radii and 0.7 Å of both atoms' shortest: Pb–N 2.5 per nm² at 2.39–2.42 Å, Se–Ta 5.0 per nm² at 2.64–2.88 Å, Pb–Ta 1.3 per nm² at 3.48 Å", "structure": {"cell_A": [[-7.748, 0.0, 0.0], [0.0, -10.24, 0.0], [0.0, 0.0, 64.0]], "symbols": "Ta N N Ta N N N Ta Ta N N Ta N N N Ta Ta N N Ta N N N Ta Ta N N Ta N N N Ta Ta N N Ta N N N Ta Ta N N Ta N N N Ta Ta N N Ta N N N Ta Ta N N Ta N N N Ta Ta N N Ta N N N Ta Ta N N Ta N N N Ta Ta N N Ta N N N Ta Ta N N Ta N N N Ta Ta N N Ta N N N Ta Ta N N Ta N N N Ta Ta N N Ta N N N Ta Ta N N Ta N N N Ta Ta N N Ta N N N Ta Ta N N Ta N N N Ta Ta N N Ta N N N Ta Ta N N Ta N N N Ta Pb Se Pb Se Pb Se Pb Se Pb Se Pb Se Pb Se Pb Se Pb Se Pb Se Pb Se Pb Se Pb Se Pb Se Pb Se Pb Se Pb Se Pb Se Pb Se Pb Se Pb Se Pb Se Pb Se Pb Se Pb Se Pb Se Pb Se Pb Se Pb Se Pb Se Pb Se Pb Se Pb Se", "substrate_atoms": 160, "positions_from_the_learned_potential_A": [[-1.94, -3.66, 7.93], [-3.88, -3.1, 7.67], [-3.88, -0.3, 8.39], [-3.87, -1.88, 9.49], [-1.94, -2.61, 9.6], [-3.87, -0.46, 11.0], [-3.87, -3.13, 11.4], [-1.93, -3.74, 11.6], [-3.87, -1.37, 12.81], [-1.94, -1.96, 12.95], [-1.94, -4.64, 13.42], [-1.94, -3.1, 14.76], [-3.87, -2.43, 14.76], [-1.94, -4.64, 16.11], [-1.94, -1.96, 16.58], [-3.87, -1.37, 16.72], [-1.94, -3.75, 17.95], [-3.87, -3.16, 18.09], [-3.87, -0.48, 18.56], [-3.87, -2.02, 19.9], [-1.94, -2.69, 19.9], [-3.87, -0.48, 21.24], [-3.87, -3.16, 21.71], [-1.94, -3.75, 21.85], [-3.87, -1.37, 23.08], [-1.94, -1.96, 23.22], [-1.94, -4.64, 23.69], [-1.94, -3.1, 25.04], [-3.87, -2.43, 25.04], [-1.94, -4.64, 26.38], [-1.94, -1.96, 26.85], [-3.87, -1.37, 26.99], [-1.95, -3.75, 28.21], [-3.88, -3.12, 28.38], [-3.86, -0.45, 28.83], [-3.87, -1.9, 30.27], [-1.97, -2.67, 30.19], [-3.91, -0.34, 31.54], [-3.88, -3.09, 32.04], [-1.91, -3.76, 31.94], [-0.0, -8.78, 7.93], [-1.94, -8.22, 7.67], [-1.94, -5.42, 8.39], [-1.94, -7.0, 9.49], [-0.0, -7.73, 9.6], [-1.94, -5.58, 11.0], [-1.94, -8.25, 11.4], [-7.75, -8.86, 11.6], [-1.94, -6.49, 12.81], [0.0, -7.08, 12.95], [-7.75, -9.76, 13.42], [-7.75, -8.22, 14.76], [-1.94, -7.55, 14.76], [-7.75, -9.76, 16.11], [0.0, -7.08, 16.58], [-1.94, -6.49, 16.72], [-0.0, -8.87, 17.95], [-1.94, -8.28, 18.09], [-1.94, -5.6, 18.56], [-1.94, -7.14, 19.9], [0.0, -7.81, 19.9], [-1.94, -5.6, 21.24], [-1.94, -8.28, 21.71], [-0.0, -8.87, 21.85], [-1.94, -6.49, 23.08], [0.0, -7.08, 23.22], [-7.75, -9.76, 23.69], [-7.75, -8.22, 25.04], [-1.94, -7.55, 25.04], [-7.75, -9.76, 26.38], [0.0, -7.08, 26.85], [-1.94, -6.49, 26.99], [-0.01, -8.88, 28.2], [-1.94, -8.27, 28.38], [-1.95, -5.6, 28.83], [-1.9, -7.04, 30.32], [-0.02, -7.8, 30.2], [-1.89, -5.53, 31.52], [-1.9, -8.34, 32.1], [-0.02, -8.99, 31.91], [-5.81, -3.66, 7.93], [-0.0, -3.1, 7.67], [-0.0, -0.3, 8.39], [-0.0, -1.88, 9.49], [-5.81, -2.61, 9.6], [-7.75, -0.46, 11.0], [-0.0, -3.13, 11.4], [-5.81, -3.74, 11.6], [0.0, -1.37, 12.81], [-5.81, -1.96, 12.95], [-5.81, -4.64, 13.42], [-5.81, -3.1, 14.76], [0.0, -2.43, 14.76], [-5.81, -4.64, 16.11], [-5.81, -1.96, 16.58], [0.0, -1.37, 16.72], [-5.81, -3.75, 17.95], [0.0, -3.16, 18.09], [-0.0, -0.48, 18.56], [-0.0, -2.02, 19.9], [-5.81, -2.69, 19.9], [-0.0, -0.48, 21.24], [0.0, -3.16, 21.71], [-5.81, -3.75, 21.85], [0.0, -1.37, 23.08], [-5.81, -1.96, 23.22], [-5.81, -4.64, 23.69], [-5.81, -3.1, 25.04], [0.0, -2.43, 25.04], [-5.81, -4.64, 26.38], [-5.81, -1.96, 26.85], [0.0, -1.37, 26.99], [-5.8, -3.74, 28.21], [-0.0, -3.17, 28.36], [-7.72, -0.48, 28.78], [-0.01, -2.01, 30.22], [-5.79, -2.65, 30.19], [-0.09, -0.44, 31.31], [-7.75, -3.19, 31.95], [-5.84, -3.7, 31.92], [-3.88, -8.78, 7.93], [-5.81, -8.22, 7.67], [-5.81, -5.42, 8.39], [-5.81, -7.0, 9.49], [-3.87, -7.73, 9.6], [-5.81, -5.58, 11.0], [-5.81, -8.25, 11.4], [-3.87, -8.86, 11.6], [-5.81, -6.49, 12.81], [-3.87, -7.08, 12.95], [-3.87, -9.76, 13.42], [-3.87, -8.22, 14.76], [-5.81, -7.55, 14.76], [-3.87, -9.76, 16.11], [-3.87, -7.08, 16.58], [-5.81, -6.49, 16.72], [-3.87, -8.87, 17.95], [-5.81, -8.28, 18.09], [-5.81, -5.6, 18.56], [-5.81, -7.14, 19.9], [-3.87, -7.81, 19.9], [-5.81, -5.6, 21.24], [-5.81, -8.28, 21.71], [-3.87, -8.87, 21.85], [-5.81, -6.49, 23.08], [-3.87, -7.08, 23.22], [-3.87, -9.76, 23.69], [-3.87, -8.22, 25.04], [-5.81, -7.55, 25.04], [-3.87, -9.76, 26.38], [-3.87, -7.08, 26.85], [-5.81, -6.49, 26.99], [-3.85, -8.86, 28.2], [-5.81, -8.25, 28.41], [-5.78, -5.58, 28.83], [-5.84, -7.11, 30.22], [-3.85, -7.77, 30.23], [-5.86, -5.51, 31.51], [-5.86, -8.26, 31.96], [-3.88, -8.76, 31.94], [-7.19, -5.2, 56.3], [-1.72, -3.59, 56.33], [-3.11, -5.25, 54.37], [-0.56, -7.02, 54.36], [-7.06, -5.25, 51.94], [-1.72, -3.61, 51.94], [-3.1, -5.29, 49.84], [-0.52, -6.99, 49.84], [-6.97, -5.29, 47.64], [-1.81, -3.58, 47.64], [-3.1, -5.29, 45.45], [-0.52, -6.99, 45.45], [-6.97, -5.29, 43.25], [-1.81, -3.58, 43.25], [-3.1, -5.29, 41.06], [-0.52, -6.99, 41.06], [-7.06, -5.33, 39.01], [-1.84, -3.6, 38.87], [-3.12, -5.27, 36.55], [-0.63, -6.81, 36.76], [-6.7, -6.36, 33.57], [-1.91, -3.51, 34.56], [-2.02, -8.61, 56.3], [-4.3, -7.0, 56.33], [-5.69, -8.66, 54.37], [-3.14, -0.19, 54.36], [-1.9, -8.66, 51.94], [-4.3, -7.03, 51.94], [-5.68, -8.7, 49.84], [-3.1, -0.17, 49.84], [-1.81, -8.7, 47.64], [-4.39, -6.99, 47.64], [-5.68, -8.7, 45.45], [-3.1, -0.17, 45.45], [-1.81, -8.7, 43.25], [-4.39, -6.99, 43.25], [-5.68, -8.7, 41.06], [-3.1, -0.17, 41.06], [-1.76, -8.73, 38.8], [-4.41, -6.97, 38.91], [-5.55, -8.76, 36.67], [-3.12, -0.24, 36.8], [-1.73, -8.72, 34.95], [-4.19, -7.3, 34.38], [-4.61, -1.78, 56.3], [-6.88, -0.17, 56.33], [-0.52, -1.83, 54.37], [-5.73, -3.6, 54.36], [-4.48, -1.83, 51.94], [-6.88, -0.2, 51.94], [-0.52, -1.87, 49.84], [-5.68, -3.58, 49.84], [-4.39, -1.87, 47.64], [-6.97, -0.17, 47.64], [-0.52, -1.87, 45.45], [-5.68, -3.58, 45.45], [-4.39, -1.87, 43.25], [-6.97, -0.17, 43.25], [-0.52, -1.87, 41.06], [-5.68, -3.58, 41.06], [-4.27, -1.81, 38.99], [-6.94, -0.17, 38.91], [-7.75, -2.13, 36.03], [-5.77, -3.75, 34.68], [-4.0, -1.55, 33.87], [-6.99, -10.13, 34.38]], "relaxed_positions_A": [[-1.94, -3.66, 7.93], [-3.88, -3.1, 7.67], [-3.88, -0.3, 8.39], [-3.87, -1.88, 9.49], [-1.94, -2.61, 9.6], [-3.87, -0.46, 11.0], [-3.87, -3.13, 11.4], [-1.93, -3.74, 11.6], [-3.87, -1.37, 12.81], [-1.94, -1.96, 12.95], [-1.94, -4.64, 13.42], [-1.94, -3.1, 14.76], [-3.87, -2.43, 14.76], [-1.94, -4.64, 16.11], [-1.94, -1.96, 16.58], [-3.87, -1.37, 16.72], [-1.94, -3.75, 17.95], [-3.87, -3.16, 18.09], [-3.87, -0.48, 18.56], [-3.87, -2.02, 19.9], [-1.94, -2.69, 19.9], [-3.87, -0.48, 21.24], [-3.87, -3.16, 21.71], [-1.94, -3.75, 21.85], [-3.87, -1.37, 23.08], [-1.94, -1.96, 23.22], [-1.94, -4.64, 23.69], [-1.94, -3.1, 25.04], [-3.87, -2.43, 25.04], [-1.94, -4.64, 26.38], [-1.94, -1.96, 26.85], [-3.87, -1.37, 26.99], [-1.95, -3.74, 28.2], [-3.88, -3.13, 28.38], [-3.87, -0.46, 28.82], [-3.87, -1.89, 30.26], [-1.97, -2.68, 30.18], [-3.89, -0.35, 31.56], [-3.88, -3.08, 32.05], [-1.91, -3.74, 31.95], [-0.0, -8.78, 7.93], [-1.94, -8.22, 7.67], [-1.94, -5.42, 8.39], [-1.94, -7.0, 9.49], [-0.0, -7.73, 9.6], [-1.94, -5.58, 11.0], [-1.94, -8.25, 11.4], [-7.75, -8.86, 11.6], [-1.94, -6.49, 12.81], [0.0, -7.08, 12.95], [-7.75, -9.76, 13.42], [-7.75, -8.22, 14.76], [-1.94, -7.55, 14.76], [-7.75, -9.76, 16.11], [0.0, -7.08, 16.58], [-1.94, -6.49, 16.72], [0.0, -8.87, 17.95], [-1.94, -8.28, 18.09], [-1.94, -5.6, 18.56], [-1.94, -7.14, 19.9], [0.0, -7.81, 19.9], [-1.94, -5.6, 21.24], [-1.94, -8.28, 21.71], [0.0, -8.87, 21.85], [-1.94, -6.49, 23.08], [0.0, -7.08, 23.22], [-7.75, -9.76, 23.69], [-7.75, -8.22, 25.04], [-1.94, -7.55, 25.04], [-7.75, -9.76, 26.38], [0.0, -7.08, 26.85], [-1.94, -6.49, 26.99], [-0.01, -8.87, 28.2], [-1.94, -8.28, 28.37], [-1.95, -5.6, 28.82], [-1.91, -7.01, 30.29], [-0.02, -7.79, 30.18], [-1.89, -5.52, 31.52], [-1.91, -8.32, 32.08], [-0.03, -8.97, 31.9], [-5.81, -3.66, 7.93], [-0.0, -3.1, 7.67], [-0.0, -0.3, 8.39], [-0.0, -1.88, 9.49], [-5.81, -2.61, 9.6], [-7.75, -0.46, 11.0], [-0.0, -3.13, 11.4], [-5.81, -3.74, 11.6], [0.0, -1.37, 12.81], [-5.81, -1.96, 12.95], [-5.81, -4.64, 13.42], [-5.81, -3.1, 14.76], [0.0, -2.43, 14.76], [-5.81, -4.64, 16.11], [-5.81, -1.96, 16.58], [0.0, -1.37, 16.72], [-5.81, -3.75, 17.95], [0.0, -3.16, 18.09], [0.0, -0.48, 18.56], [0.0, -2.02, 19.9], [-5.81, -2.69, 19.9], [0.0, -0.48, 21.24], [0.0, -3.16, 21.71], [-5.81, -3.75, 21.85], [0.0, -1.37, 23.08], [-5.81, -1.96, 23.22], [-5.81, -4.64, 23.69], [-5.81, -3.1, 25.04], [0.0, -2.43, 25.04], [-5.81, -4.64, 26.38], [-5.81, -1.96, 26.85], [0.0, -1.37, 26.99], [-5.8, -3.73, 28.2], [-0.0, -3.17, 28.37], [-7.72, -0.48, 28.78], [-0.02, -2.0, 30.22], [-5.79, -2.66, 30.18], [-0.14, -0.44, 31.33], [-7.74, -3.17, 31.95], [-5.83, -3.71, 31.92], [-3.88, -8.78, 7.93], [-5.81, -8.22, 7.67], [-5.81, -5.42, 8.39], [-5.81, -7.0, 9.49], [-3.87, -7.73, 9.6], [-5.81, -5.58, 11.0], [-5.81, -8.25, 11.4], [-3.87, -8.86, 11.6], [-5.81, -6.49, 12.81], [-3.87, -7.08, 12.95], [-3.87, -9.76, 13.42], [-3.87, -8.22, 14.76], [-5.81, -7.55, 14.76], [-3.87, -9.76, 16.11], [-3.87, -7.08, 16.58], [-5.81, -6.49, 16.72], [-3.87, -8.87, 17.95], [-5.81, -8.28, 18.09], [-5.81, -5.6, 18.56], [-5.81, -7.14, 19.9], [-3.87, -7.81, 19.9], [-5.81, -5.6, 21.24], [-5.81, -8.28, 21.71], [-3.87, -8.87, 21.85], [-5.81, -6.49, 23.08], [-3.87, -7.08, 23.22], [-3.87, -9.76, 23.69], [-3.87, -8.22, 25.04], [-5.81, -7.55, 25.04], [-3.87, -9.76, 26.38], [-3.87, -7.08, 26.85], [-5.81, -6.49, 26.99], [-3.86, -8.85, 28.19], [-5.81, -8.26, 28.4], [-5.79, -5.58, 28.83], [-5.85, -7.09, 30.21], [-3.86, -7.76, 30.21], [-5.89, -5.52, 31.53], [-5.86, -8.27, 31.94], [-3.9, -8.75, 31.92], [-7.2, -5.19, 56.27], [-1.72, -3.58, 56.31], [-3.11, -5.24, 54.34], [-0.57, -7.01, 54.33], [-7.07, -5.24, 51.91], [-1.72, -3.6, 51.91], [-3.11, -5.28, 49.81], [-0.52, -6.98, 49.81], [-6.98, -5.28, 47.61], [-1.81, -3.57, 47.61], [-3.11, -5.28, 45.42], [-0.52, -6.98, 45.42], [-6.98, -5.28, 43.22], [-1.81, -3.57, 43.22], [-3.11, -5.28, 41.03], [-0.52, -6.98, 41.03], [-7.03, -5.34, 38.99], [-1.85, -3.58, 38.83], [-3.1, -5.26, 36.55], [-0.62, -6.81, 36.74], [-6.71, -6.36, 33.62], [-1.91, -3.48, 34.58], [-2.03, -8.6, 56.27], [-4.31, -6.99, 56.31], [-5.7, -8.65, 54.34], [-3.15, -0.18, 54.33], [-1.9, -8.65, 51.91], [-4.31, -7.01, 51.91], [-5.69, -8.69, 49.81], [-3.11, -0.16, 49.81], [-1.81, -8.69, 47.61], [-4.4, -6.98, 47.61], [-5.69, -8.69, 45.42], [-3.11, -0.16, 45.42], [-1.81, -8.69, 43.22], [-4.4, -6.98, 43.22], [-5.69, -8.69, 41.03], [-3.11, -0.16, 41.03], [-1.72, -8.74, 38.81], [-4.45, -6.94, 38.88], [-5.53, -8.77, 36.65], [-3.1, -0.24, 36.79], [-1.7, -8.73, 34.94], [-4.16, -7.32, 34.35], [-4.61, -1.77, 56.27], [-6.89, -0.16, 56.31], [-0.53, -1.82, 54.34], [-5.73, -3.59, 54.33], [-4.49, -1.82, 51.91], [-6.89, -0.19, 51.91], [-0.52, -1.86, 49.81], [-5.69, -3.57, 49.81], [-4.4, -1.86, 47.61], [-6.98, -0.16, 47.61], [-0.52, -1.86, 45.42], [-5.69, -3.57, 45.42], [-4.4, -1.86, 43.22], [-6.98, -0.16, 43.22], [-0.52, -1.86, 41.03], [-5.69, -3.57, 41.03], [-4.25, -1.83, 38.97], [-6.97, -0.16, 38.88], [-7.74, -2.14, 36.07], [-5.77, -3.78, 34.69], [-4.02, -1.5, 33.87], [-6.96, -10.18, 34.38]], "largest_force_eV_per_A": 0.047}, "notes_on_the_results": {"warnings": ["Spin–orbit coupling may close or invert PbSe's gap, so its edges may be out by a few tenths of an eV.", "The joined cell has rearranged, moving an atom of Se in PbSe by 2.0 Å, and another search could end elsewhere.", "The comparison with measurements had no search of the whole zone, and took every spin–orbit shift from r²SCAN, so it doesn't test how the edges of PbSe are found here."]}, "run_times": ["structure search with the learned potential PET-MAD and D3 (226 atoms): 468 s on 16 vCPUs (AMD EPYC).", "r²SCAN+rVV10 potentials and edges of a bulk crystal in our DFT code, 2 runs (2 to 16 atoms): 4 to 6 s each on 16 vCPUs (AMD EPYC).", "HSE06 band edges of a bulk crystal in our DFT code, 2 runs (2 to 16 atoms): 6 to 13 s each on 16 vCPUs (AMD EPYC).", "r²SCAN+rVV10 relaxation of a slab in our DFT code, 3 runs (66 to 226 atoms): 38 to 807 s each on 16 vCPUs (AMD EPYC, Intel Xeon).", "r²SCAN+rVV10 single point of a slab in our DFT code, 3 runs (66 to 226 atoms): 70 to 485 s each on 16 vCPUs (AMD EPYC).", "HSE06 band edges of Ta₃N₅, at listed points and over the zone, in our DFT code (16 atoms): 20 s on 16 vCPUs (AMD EPYC).", "HSE06 band edges of PbSe, at listed points and over the zone, in our DFT code (2 atoms): 9 s on 16 vCPUs (Intel Xeon).", "HSE06 band edges of PbSe over the zone, without and with spin–orbit coupling, each started from r²SCAN, in our DFT code (2 atoms): 41 s on 16 vCPUs (Intel Xeon)."]}